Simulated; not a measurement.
{"property": "how strain changes a point defect's energies", "host": "4H-SiC", "formula": "SiC", "defect": "C on a site of Si paired with Ga on a site of Si", "symbol": "C_Si–Ga_Si", "method": "Plane-wave PAW DFT, in a supercell of 400 sites with one k-point at Γ, Gaussian smearing of 0.01 eV and no symmetry, at 0 K and without vibrations, dispersion or spin–orbit coupling. Each charge starts from its own lowest site, structure and spin, which a search of many sites, rebonded shapes and random moves had found in r²SCAN and HSE06, without strain and with an older build. HSE06 relaxed the atoms to 0.005 eV/Å without strain, and to 0.01 at each strain of the series. DD-r²SCAN and r²SCAN each moved the atoms again, without strain. Each method has its own lattice and elastic constants, and its cutoff's middle is 390 eV in HSE06, 450 eV in DD-r²SCAN and 450 eV in r²SCAN. DD-r²SCAN is a dielectric-dependent global hybrid on r²SCAN, whose 15.1% of exact exchange is the inverse of r²SCAN's optical permittivity. G₀W₀ gives only the slope of the host's gap, on r²SCAN's orbitals and lattice and among 6×6×2 k-points. Each relaxed cell was searched for lower electronic states, with an open shell's net spin held. A strained one starts from the unstrained structure and magnetic order, so another form may come lower under strain. Dipoles come from the stress less the perfect supercell's, averaged over the defect's own symmetry. Charged formation energies have Kumagai and Oba's correction, with r²SCAN's static permittivity and its slope in the strain. Their dipoles take the band edge's own slope, in place of the program's estimated offset.", "known_error": "Against measurements, and as a share of their mean size, HSE06 missed the volumes of 12 dopants in Si, Ge, GaAs and diamond by 20% on average, the pressure shifts of 16 levels in Si, Ge, GaAs and InP by 19%, and the traceless dipoles of 6 defects in Si and diamond by 26%, with every clear sign right. Most of those levels' shifts are largely the band's own. No other host was checked, and so no oxide or nitride.", "definitions": "Strain and stress are positive in tension. The conventional cell's a lies along x and its b in the plane of x and y, and tensors are listed as xx, yy, zz, yz, xz and xy. The elastic dipole is minus the formation energy's slope in the strain, with the atoms' chemical potentials fixed. The relaxation volume is that energy's slope in the pressure, where 1 Å³ is 6.24 meV/GPa. It's the crystal's change of volume at a fixed number of sites. An atom's listed neighbours are only its nearest, and may leave out bonds that are over about a tenth longer. A charged defect's values depend on where its electrons go, and have the Fermi level tied to the valence band's top unless they name the conduction band. Where a strain splits either edge, dipoles and slopes take its mean, while the series takes the highest valence state and the lowest conduction one. Under biaxial strain the crystal is a film on the named plane with a free face, and under uniaxial stress a bar along the named direction with free sides, both by linear elasticity. Slopes are for the printed orientation under each equivalent plane or direction. The series takes at each sign the one that lowers the energy most, as if the defect could turn. Each charge is oriented and turned by itself, so the difference of two charges' printed slopes needn't be a level's. The values hold only for the printed form and its copies under the host's symmetry. Any form on an unlike site or along an unlike bond (basal instead of along c, or the reverse) wasn't strained, though it can lie close in energy and have slopes of the other sign.", "notes": [], "host_crystal": {"space_group": "P6_3mc", "a_b_c_Å": {"HSE06": [3.073, 3.073, 10.056], "DD-r²SCAN": [3.069, 3.069, 10.048], "r²SCAN": [3.078, 3.078, 10.077]}, "volume_per_atom_Å3": {"HSE06": 10.28, "DD-r²SCAN": 10.25, "r²SCAN": 10.33}, "bulk_modulus_GPa": {"HSE06": 233, "DD-r²SCAN": 235, "r²SCAN": 227}, "elastic_constants_in_HSE06_GPa": {"C11": 528, "C12": 115, "C13": 58, "C33": 577, "C44": 171, "C66": 207}, "band_gap_eV": {"HSE06": 3.15, "DD-r²SCAN": 3.51, "r²SCAN": 2.61}, "gap_under_pressure_meV_per_GPa": {"HSE06": 2.4, "DD-r²SCAN": 3.0, "r²SCAN": 2.2, "G₀W₀": 4.4}, "dipole_to_add_per_unit_charge_for_the_conduction_band_in_HSE06_eV": [-2.6, -2.6, 6.7, 0.0, 0.0, 0.0]}, "states": [{"charge": 0, "net_spin_μB": 1, "structure_in_HSE06": {"point_group_within_0.04_Å": "m", "in_words": "One Ga has 3 C at 1.97 Å and 1 C at 2.19 Å, and lies on a site of Si, which in the perfect crystal has 4 neighbours at a mean 1.89 Å. One C has 4 C at 1.59 to 1.68 Å, and lies on a site of Si, which in the perfect crystal has 4 neighbours at a mean 1.88 Å. The host's other largest moves are C by 0.35 Å. The largest moments, in μB, are 0.35 on C.", "nearest_atoms_Å": ["C 0.00 -0.92 -1.27", "Ga 0.00 0.92 1.27", "C 0.00 -1.05 0.31", "C -1.36 -0.13 -1.81", "C 1.36 -0.13 -1.81", "C 0.00 -2.50 -1.83", "C -1.63 1.78 0.59", "C 1.63 1.78 0.59", "C 0.00 0.86 3.24"]}, "Bader_charges_and_volumes_in_HSE06": "Ga +1.29 e and 10.1 Å³; C +0.10 e and 6.9 Å³; the perfect host's C -2.87 e and 16.3 Å³; the perfect host's Si +2.87 e and 4.3 Å³", "elastic_dipole_eV": {"HSE06": [-6.2, -12.9, -5.6, 0.9, 0.0, 0.0], "DD-r²SCAN": [-5.9, -12.7, -5.5, 0.9, 0.0, 0.0], "r²SCAN": [-5.6, -13.4, -5.4, 0.9, 0.0, 0.0]}, "relaxation_volume_Å3": {"HSE06": -5.7, "DD-r²SCAN": -5.5, "r²SCAN": -5.7}, "slopes_of_the_formation_energy": {"meV_per_%_of_biaxial_strain": {"(0 0 1)": {"HSE06": 180, "DD-r²SCAN": 176, "r²SCAN": 181}}, "meV_per_%_of_strain_under_uniaxial_stress": {"[1 0 0]": {"HSE06": 30, "DD-r²SCAN": 29, "r²SCAN": 26}, "[1 1 0], [0 1 0]": {"HSE06": 91, "DD-r²SCAN": 90, "r²SCAN": 96}}}}, {"charge": -1, "net_spin_μB": 0, "structure_in_HSE06": {"point_group_within_0.1_Å": "m", "in_words": "One Ga has 4 C at 1.98 to 2.03 Å, and lies on a site of Si, which in the perfect crystal has 4 neighbours at a mean 1.89 Å. One C has 4 C at 1.62 to 1.67 Å, and lies on a site of Si, which in the perfect crystal has 4 neighbours at a mean 1.88 Å.", "nearest_atoms_Å": ["C -0.75 -0.43 1.25", "Ga 0.75 0.43 -1.25", "C 0.58 0.34 0.77", "C -0.77 -0.44 2.91", "C -2.11 0.34 0.67", "C -0.76 -2.00 0.67", "C -0.84 -0.48 -1.99", "C 2.39 -0.48 -1.95", "C 0.78 2.32 -1.95"]}, "Bader_charges_and_volumes_in_HSE06": "Ga +1.32 e and 9.8 Å³; C +0.10 e and 6.9 Å³", "elastic_dipole_eV": {"HSE06": [-10.0, -9.8, -4.7, -0.4, -0.7, -0.2], "DD-r²SCAN": [-9.9, -9.6, -4.4, -0.4, -0.7, -0.3], "r²SCAN": [-9.7, -9.4, -4.2, -0.4, -0.6, -0.3]}, "relaxation_volume_Å3": {"HSE06": -5.6, "DD-r²SCAN": -5.4, "r²SCAN": -5.5}, "relaxation_volume_with_the_Fermi_level_at_the_conduction_band_Å3": {"HSE06": -6.0, "DD-r²SCAN": -5.9, "r²SCAN": -5.8}, "slopes_of_the_formation_energy": {"meV_per_%_of_biaxial_strain": {"(0 0 1)": {"HSE06": 189, "DD-r²SCAN": 187, "r²SCAN": 184}}, "meV_per_%_of_strain_under_uniaxial_stress": {"[1 0 0], [1 1 0]": {"HSE06": 76, "DD-r²SCAN": 76, "r²SCAN": 75}, "[0 1 0]": {"HSE06": 72, "DD-r²SCAN": 71, "r²SCAN": 70}}}}], "levels": [{"transition": "(0/-1)", "notes": ["These charges' lowest forms are different centres, on unlike sites, along unlike axes or with their parts exchanged. So this level and its shifts hold only if the defect can move from one to the other."], "above_the_valence_band_eV": {"HSE06": 0.52, "DD-r²SCAN": 0.67, "r²SCAN": 0.3}, "growth_of_its_distance_from_the_valence_band_meV_per_GPa": {"HSE06": 0, "DD-r²SCAN": 0, "r²SCAN": 2}, "growth_of_its_distance_from_the_conduction_band_meV_per_GPa": {"HSE06": 2, "DD-r²SCAN": 3, "r²SCAN": 1}}], "agreement_of_the_methods": "Each of the defect's volumes and slopes has 3 methods. Of the 9 that aren't close to zero, they agree on every sign, and their range is a median 3% of the largest size.", "series_in_HSE06": {"hydrostatic_pressure": {"volume_change_%": [-1.5, 0.0, 1.5], "pressure_GPa": [3.6, 0.0, -3.38], "band_gap_eV": [3.154, 3.146, 3.137], "charge_0": {"change_in_formation_energy_meV": [-127, 0, 120], "mean_distance_from_Ga_to_its_4_nearest_C_Å": [2.013, 2.025, 2.038], "mean_distance_from_C_to_its_4_nearest_C_Å": [1.637, 1.646, 1.655]}, "charge_-1": {"change_in_formation_energy_meV": [-126, 0, 120], "mean_distance_from_Ga_to_its_4_nearest_C_Å": [1.996, 2.007, 2.018], "mean_distance_from_C_to_its_4_nearest_C_Å": [1.645, 1.654, 1.664]}, "(0/-1)_between_different_centres_above_the_valence_band_eV": [0.517, 0.516, 0.516]}, "biaxial_strain_on_(0 0 1)": {"strain_%": [-2.0, -1.0, 0.0, 1.0, 2.0], "stress_GPa": [-13.71, -6.58, 0.0, 6.06, 11.62], "volume_change_per_unit_strain": 1.8, "band_gap_eV": [2.986, 3.073, 3.146, 3.145, 3.042], "rise_of_the_valence_top_beyond_its_mean_slope_meV": [14, 3, 0, 62, 158], "charge_0": {"change_in_formation_energy_meV": [-407, -191, 0, 167, 311], "mean_distance_from_Ga_to_its_4_nearest_C_Å": [1.996, 2.01, 2.025, 2.041, 2.057], "mean_distance_from_C_to_its_4_nearest_C_Å": [1.623, 1.634, 1.646, 1.658, 1.67]}, "charge_-1": {"change_in_formation_energy_meV": [-425, -201, 0, 120, 190], "mean_distance_from_Ga_to_its_4_nearest_C_Å": [1.983, 1.995, 2.007, 2.019, 2.031], "mean_distance_from_C_to_its_4_nearest_C_Å": [1.632, 1.643, 1.654, 1.666, 1.677]}, "(0/-1)_between_different_centres_above_the_valence_band_eV": [0.498, 0.506, 0.516, 0.468, 0.395]}, "uniaxial_stress_along_[1 0 0]_unless_another_is_named": {"strain_%": [-1.0, 0.0, 1.0], "stress_GPa": [-5.12, 0.0, 4.87], "volume_change_per_unit_strain": 0.71, "band_gap_eV": [3.04, 3.146, 3.068], "rise_of_the_valence_top_beyond_its_mean_slope_meV": [55, 0, 50], "charge_0": {"direction": ["[1 1 0]", null, "[1 0 0]"], "change_in_formation_energy_meV": [-103, 0, 29], "mean_distance_from_Ga_to_its_4_nearest_C_Å": [2.018, 2.025, 2.03], "mean_distance_from_C_to_its_4_nearest_C_Å": [1.642, 1.646, 1.651]}, "charge_-1": {"direction": ["[1 0 0]", null, "[0 1 0]"], "change_in_formation_energy_meV": [-134, 0, 20], "mean_distance_from_Ga_to_its_4_nearest_C_Å": [2.002, 2.007, 2.012], "mean_distance_from_C_to_its_4_nearest_C_Å": [1.65, 1.654, 1.659]}, "(0/-1)_between_different_centres_above_the_valence_band_eV": [0.486, 0.516, 0.508]}}, "run_times": ["HSE06 relaxation and search for lower states of the perfect supercell, in the DFT code (400 atoms): 36 s on one H200.", "HSE06 relaxation and search for lower states, in the DFT code, 2 runs (400 atoms): 35 to 43 s each on one H100.", "HSE06 relaxations and searches for lower states under strain of the perfect supercell, in the DFT code, 4 runs (400 atoms): 63 to 113 s each on one H200.", "HSE06 relaxations and searches for lower states under strain of the perfect supercell, in the DFT code (400 atoms): 61 s on one H100.", "HSE06 relaxations and searches for lower states under strain, in the DFT code, 2 runs (400 atoms): 208 to 214 s each on one H100.", "DD-r²SCAN relaxation and search for lower states of the perfect supercell, in the DFT code (400 atoms): 45 s on one H100.", "DD-r²SCAN relaxation and search for lower states, in the DFT code, 2 runs (400 atoms): 43 to 46 s each on one H100.", "r²SCAN relaxation and search for lower states of the perfect supercell, in the DFT code (400 atoms): 122 s on 16 vCPUs (AMD EPYC).", "r²SCAN relaxation and search for lower states, in the DFT code, 2 runs (400 atoms): 168 to 321 s each on 16 vCPUs (AMD EPYC 9755)."]}